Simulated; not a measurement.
{"material": "Fm-3m NiSi₂(110) on I-42d ZnGeAs₂(100)", "family": "metals on semiconductors and insulators", "design": {"substrate": "ZnGeAs2", "film": "NiSi2", "fit": 1}, "method": "One abrupt interface between two stoichiometric slabs in vacuum, at 0 K, with the film strained to the substrate. Each crystal was relaxed beforehand in r²SCAN+rVV10 in VASP. The learned potential PET-MAD ranked its faces and endings, and with D3 chose the arrangement, and but for a ferromagnet set the film's thinning and inner displacements and each slab's far face, which DFT holds as they are. r²SCAN+rVV10 in our DFT code (PAW, 480 eV, dipole correction) relaxed up to 6 Å on each side of the interface, and the same atoms of each slab alone, for up to three pairs of endings. The values are those of the pair with the highest work of separation less what its two cuts cost in the potential. Band edges are those of the unstrained bulk crystals in HSE06, plus any spin–orbit shift from r²SCAN in VASP, lined up by the atoms' potentials in each slab's middle, and followed to the interface along any field there.", "check_against_measurements": {"summary": "The barriers were compared with published measurements on 249 pairs, whatever face was measured and with a pair's two barriers related by its measured gap, and were 0.45 eV off for electrons and 0.53 for holes (root mean square), with the largest misses on wide gaps. Their differences between two substrates under one metal beat predicting none, though for electrons only narrowly without the gaps of over 5 eV, but those between two metals on one substrate didn't: they were 0.44 eV off against 0.38, though 70% of those measured at 0.2 eV or more had the right sign. The works were compared with those of 62 pairs, mostly from liquid drops on ceramics or glass and then raised by 28% (the median by which the solid metals' calculated surface energies exceed their liquids' measured surface tensions), and were 0.76 J/m² too high on average, most of all on nitrides, SiC and diamond, and their differences were worse than predicting none (1.04 against 0.54 J/m²). The dipole is unchecked. Where two metals' barriers were calculated to differ by 0.65 eV or more, the measured difference was typically a third of that, so a ranking of metals is the calculation's, and may not hold in real contacts. The 25 electron barriers that were calculated at 0.6 eV or less, with 1.5 eV or more for holes, were 0.5 eV too low on average. About a fifth of the library was added after this comparison: most of its magnets, ordered alloys and semimetals, every crystal of over 24 atoms, and those with Pr, Nd or a noble gas. Eleven electron barriers with those metals, seven of them Cr's, were then 0.77 eV off, or 0.43 without Cr on BN, which was 2.2 eV too low. Three more were stopped unfinished.", "properties": {"electron barrier": {"bar": "missed, with an error in a change of substrate of 0.63 eV, against a bar of 0.40 and 1.31 for predicting no change", "least_change_taken_as_resolved": "0.65 eV"}, "hole barrier": {"bar": "missed, with an error in a change of substrate of 0.80 eV, against a bar of 0.40 and 1.71 for predicting no change", "least_change_taken_as_resolved": "0.8 eV"}}, "failed": {"a barrier's change between two metals on one substrate": "an error of 0.44 eV, against a bar of 0.40 and 0.38 for predicting no change", "work of separation": "an error in a change of 1.04 J/m², against a bar of 0.45 and 0.54 for predicting no change"}}, "warnings": ["Nothing tests whether the two crystals would react, or whether this interface could be grown. Other faces, endings or oxygen contents can give very different values."], "caution": "Some of these results are doubtful; see the notes after them.", "substrate": {"formula": "ZnGeAs2", "space_group": "I-42d", "lattice_lengths_A": [5.655, 5.655, 11.166], "face": "(100)", "cells_in_the_ending": 1, "outer_planes_before_relaxing": "As₂, Zn₂Ge₂ at 1.4 Å, As₄ at 2.8 Å", "hse06_gap_eV": 1.02, "spin_orbit_coupling_included": true, "bare_ionisation_energy_eV": 5.01, "bare_electron_affinity_eV": 3.99}, "film": {"formula": "NiSi2", "space_group": "Fm-3m", "lattice_lengths_A": [5.375, 5.375, 5.375], "face": "(110)", "cells_in_the_ending": 1, "outer_planes_before_relaxing": "NiSi₂, NiSi₂ at 1.9 Å", "bare_work_function_eV": 4.81}, "fit": "6 cells of NiSi₂(110) on 2 of ZnGeAs₂(100), with [001] along [001], in 126.3 Å² and 254 atoms; the film is strained by +3.9% and −0.8% in the plane and −1.0% along its normal", "values": {"electron_barrier_eV": 0.66, "hole_barrier_eV": 0.36, "work_of_separation_J_per_m2": 1.09, "shortest_distance_across_A": 2.29, "interface_dipole_eV": 0.15}, "standard_errors": {}, "definitions": {"electron_barrier_eV": "The substrate's conduction edge less the Fermi level.", "hole_barrier_eV": "The Fermi level less the substrate's valence edge.", "work_of_separation_J_per_m2": "The energy to part the interface into two relaxed slabs, with the film still strained.", "shortest_distance_across_A": "The shortest distance between an atom of the substrate and one of the film.", "interface_dipole_eV": "How far joining raises the film's levels against the substrate's, from where a common vacuum level puts them."}, "search": ["the learned potential PET-MAD, with D3's dispersion, relaxed 32 placings of 2 pairs of endings, and has a work of separation of 1.08 J/m² for this one", "ZnGeAs₂ ends, before relaxing and in one cell of its face, in As₂, Zn₂Ge₂ at 1.4 Å, As₄ at 2.8 Å", "NiSi₂ ends, before relaxing and in one cell of its face, in NiSi₂, NiSi₂ at 1.9 Å"], "other_endings": ["in the same DFT with ZnGeAs₂ ending in ZnGe, As₄ at 1.4 Å, Zn₂Ge₂ at 2.8 Å, which ranks 0.06 J/m² behind: electron barrier 0.63 eV, hole barrier 0.39 eV, dipole +0.62 eV and work of separation 1.12 J/m²"], "bonding": "shortest distance across 2.29 Å (Si–As, the film's atom first); contacts within 1.17 times their covalent radii and 0.7 Å of both atoms' shortest: Si–As 4.8 per nm² at 2.29–2.51 Å, Ni–As 3.2 per nm² at 2.33–2.73 Å, Ni–Ge 0.8 per nm² at 2.48 Å, Si–Zn 3.2 per nm² at 2.50–2.64 Å, Ni–Zn 2.4 per nm² at 2.55–2.80 Å", "structure": {"cell_A": [[0.0, 11.166, 0.0], [-11.31, 0.0, 0.0], [0.0, 0.0, 50.4]], "symbols": "As As Zn Zn Ge Ge As As As As Zn Zn Ge Ge As As As As Zn Zn Ge Ge As As As As Zn Zn Ge Ge As As As As Zn Zn Ge Ge As As As As Zn Zn Ge Ge As As As As Zn Zn Ge Ge As As As As Zn Zn Ge Ge As As As As Zn Zn Ge Ge As As As As Zn Zn Ge Ge As As As As Zn Zn Ge Ge As As As As Zn Zn Ge Ge As As As As Zn Zn Ge Ge As As As As Zn Zn Ge Ge As As As As Zn Zn Ge Ge As As As As Zn Zn Ge Ge As As Ni Si Si Ni Si Si Ni Si Si Ni Si Si Ni Si Si Ni Si Si Ni Si Si Ni Si Si Ni Si Si Ni Si Si Ni Si Si Ni Si Si Ni Si Si Ni Si Si Ni Si Si Ni Si Si Ni Si Si Ni Si Si Ni Si Si Ni Si Si Ni Si Si Ni Si Si Ni Si Si Ni Si Si Ni Si Si Ni Si Si Ni Si Si Ni Si Si Ni Si Si Ni Si Si Ni Si Si Ni Si Si Ni Si Si Ni Si Si Ni Si Si Ni Si Si Ni Si Si Ni Si Si Ni Si Si Ni Si Si Ni Si Si Ni Si Si", "substrate_atoms": 128, "positions_from_the_learned_potential_A": [[-4.59, 0.61, 7.66], [-0.71, 9.99, 7.76], [-3.46, 6.41, 9.51], [-5.3, 2.24, 9.32], [-2.75, 10.94, 9.16], [-5.19, 8.26, 9.23], [-4.13, 9.77, 10.79], [-1.33, 7.1, 10.5], [-1.53, 1.42, 10.52], [-4.26, 4.22, 10.44], [-5.7, 0.06, 11.96], [-2.75, 8.33, 12.05], [-5.72, 5.57, 11.92], [-2.85, 2.84, 11.96], [-1.41, 4.19, 13.39], [-4.24, 1.4, 13.39], [-4.24, 6.98, 13.39], [-1.41, 9.77, 13.39], [-2.83, 5.58, 14.8], [-0.0, 2.79, 14.8], [-2.83, 0.0, 14.8], [-5.66, 8.37, 14.8], [-4.24, 9.77, 16.21], [-1.41, 6.98, 16.22], [-1.42, 1.4, 16.22], [-4.24, 4.19, 16.22], [-5.66, 0.0, 17.63], [-2.83, 8.37, 17.63], [-0.0, 5.58, 17.63], [-2.83, 2.79, 17.63], [-1.41, 4.19, 19.04], [-4.24, 1.4, 19.05], [-4.24, 6.98, 19.05], [-1.41, 9.77, 19.05], [-2.83, 5.58, 20.46], [-5.66, 2.79, 20.46], [-2.83, 0.0, 20.46], [-5.66, 8.37, 20.46], [-4.24, 9.77, 21.87], [-1.41, 6.98, 21.87], [-1.42, 1.4, 21.87], [-4.24, 4.19, 21.88], [-5.66, 0.0, 23.29], [-2.83, 8.37, 23.29], [-5.66, 5.58, 23.29], [-2.83, 2.79, 23.29], [-1.39, 4.16, 24.7], [-4.24, 1.37, 24.71], [-4.27, 7.04, 24.71], [-1.42, 9.79, 24.69], [-2.79, 5.66, 26.01], [-5.74, 2.72, 26.1], [-2.8, 11.17, 26.14], [-5.61, 8.46, 26.23], [-4.2, 9.95, 27.72], [-1.47, 7.16, 27.46], [-1.36, 1.32, 27.58], [-4.16, 4.14, 27.28], [-5.33, 0.66, 29.22], [-2.68, 8.56, 29.16], [-5.69, 5.45, 28.56], [-3.18, 2.41, 28.87], [-1.74, 4.36, 29.87], [-4.65, 7.13, 29.86], [-10.25, 0.61, 7.66], [-6.37, 9.99, 7.76], [-9.12, 6.41, 9.51], [-10.96, 2.24, 9.32], [-8.41, 10.94, 9.16], [-10.84, 8.26, 9.23], [-9.78, 9.77, 10.79], [-6.99, 7.1, 10.5], [-7.19, 1.42, 10.52], [-9.92, 4.22, 10.44], [-0.05, 0.06, 11.96], [-8.41, 8.33, 12.05], [-0.06, 5.57, 11.92], [-8.5, 2.84, 11.96], [-7.07, 4.19, 13.39], [-9.89, 1.4, 13.39], [-9.9, 6.98, 13.39], [-7.07, 9.77, 13.39], [-8.48, 5.58, 14.8], [-5.66, 2.79, 14.8], [-8.48, 0.0, 14.8], [0.0, 8.37, 14.8], [-9.9, 9.77, 16.21], [-7.07, 6.98, 16.22], [-7.07, 1.4, 16.22], [-9.9, 4.19, 16.22], [0.0, 0.0, 17.63], [-8.48, 8.37, 17.63], [-5.66, 5.58, 17.63], [-8.48, 2.79, 17.63], [-7.07, 4.19, 19.04], [-9.89, 1.4, 19.05], [-9.9, 6.98, 19.05], [-7.07, 9.77, 19.05], [-8.48, 5.58, 20.46], [-11.31, 2.79, 20.46], [-8.48, 0.0, 20.46], [0.0, 8.37, 20.46], [-9.9, 9.77, 21.87], [-7.07, 6.98, 21.87], [-7.07, 1.4, 21.87], [-9.9, 4.19, 21.88], [0.0, 0.0, 23.29], [-8.48, 8.37, 23.29], [0.0, 5.58, 23.29], [-8.48, 2.79, 23.29], [-7.08, 4.19, 24.69], [-9.84, 1.31, 24.69], [-9.93, 7.02, 24.68], [-7.04, 9.74, 24.72], [-8.48, 5.65, 26.03], [-0.02, 2.65, 26.03], [-8.44, 11.09, 26.16], [-11.28, 8.47, 26.11], [-9.89, 9.81, 27.67], [-7.17, 7.07, 27.51], [-7.14, 1.34, 27.62], [-9.84, 4.06, 27.28], [-0.14, 11.04, 29.2], [-8.4, 8.49, 29.16], [-0.07, 5.47, 28.42], [-8.83, 2.57, 29.0], [-6.78, 3.72, 29.83], [-9.71, 6.35, 29.96], [-2.02, 8.08, 42.62], [-3.9, 9.57, 42.74], [-3.9, 1.0, 42.74], [-3.9, 10.87, 40.71], [-2.02, 1.08, 40.87], [-2.02, 9.49, 40.87], [-2.02, 8.07, 38.95], [-3.9, 9.45, 38.94], [-3.9, 1.12, 38.94], [-3.9, 10.86, 37.08], [-2.02, 1.09, 37.08], [-2.02, 9.47, 37.08], [-2.0, 8.08, 35.23], [-3.9, 9.44, 35.24], [-3.91, 1.11, 35.23], [-3.91, 10.86, 33.46], [-2.03, 1.02, 33.36], [-2.02, 9.47, 33.31], [-1.94, 8.07, 31.54], [-3.84, 9.52, 31.49], [-3.92, 0.84, 31.35], [-2.02, 2.49, 42.62], [-3.9, 3.99, 42.74], [-3.9, 6.58, 42.74], [-3.9, 5.28, 40.71], [-2.02, 6.67, 40.87], [-2.02, 3.9, 40.87], [-2.02, 2.49, 38.95], [-3.9, 3.86, 38.94], [-3.9, 6.7, 38.94], [-3.9, 5.28, 37.08], [-2.02, 6.68, 37.08], [-2.02, 3.88, 37.08], [-2.02, 2.48, 35.23], [-3.92, 3.87, 35.21], [-3.89, 6.69, 35.2], [-3.88, 5.27, 33.38], [-2.02, 6.67, 33.36], [-2.03, 3.8, 33.35], [-2.14, 2.31, 31.56], [-3.99, 3.69, 31.64], [-3.17, 5.96, 31.17], [-5.79, 8.08, 42.62], [-7.67, 9.57, 42.74], [-7.67, 1.0, 42.74], [-7.67, 10.87, 40.71], [-5.79, 1.08, 40.87], [-5.79, 9.49, 40.87], [-5.79, 8.07, 38.95], [-7.67, 9.45, 38.94], [-7.67, 1.12, 38.94], [-7.67, 10.86, 37.08], [-5.79, 1.09, 37.08], [-5.79, 9.47, 37.08], [-5.78, 8.07, 35.24], [-7.67, 9.46, 35.22], [-7.68, 1.12, 35.23], [-7.69, 10.88, 33.44], [-5.8, 1.08, 33.32], [-5.79, 9.51, 33.35], [-5.79, 8.26, 31.54], [-7.62, 9.72, 31.3], [-7.69, 1.0, 31.45], [-5.79, 2.49, 42.62], [-7.67, 3.99, 42.74], [-7.67, 6.58, 42.74], [-7.67, 5.28, 40.71], [-5.79, 6.67, 40.87], [-5.79, 3.9, 40.87], [-5.79, 2.49, 38.95], [-7.67, 3.86, 38.94], [-7.67, 6.7, 38.94], [-7.67, 5.28, 37.08], [-5.79, 6.68, 37.08], [-5.79, 3.88, 37.08], [-5.8, 2.49, 35.22], [-7.68, 3.88, 35.2], [-7.65, 6.69, 35.21], [-7.7, 5.29, 33.38], [-5.72, 6.71, 33.31], [-5.84, 3.86, 33.29], [-5.78, 2.31, 31.46], [-8.35, 4.69, 31.2], [-7.57, 6.93, 31.69], [-9.56, 8.08, 42.62], [-0.13, 9.57, 42.74], [-0.13, 1.0, 42.74], [-0.13, 10.87, 40.71], [-9.56, 1.08, 40.87], [-9.56, 9.49, 40.87], [-9.56, 8.07, 38.95], [-0.13, 9.45, 38.94], [-0.13, 1.12, 38.94], [-0.13, 10.86, 37.08], [-9.56, 1.09, 37.08], [-9.56, 9.47, 37.08], [-9.56, 8.08, 35.23], [-0.13, 9.49, 35.19], [-0.13, 1.09, 35.2], [-0.13, 10.88, 33.33], [-9.56, 1.14, 33.23], [-9.55, 9.54, 33.33], [-9.47, 8.26, 31.52], [-0.14, 9.52, 31.33], [-0.17, 1.08, 31.39], [-9.56, 2.49, 42.62], [-0.13, 3.99, 42.74], [-0.13, 6.58, 42.74], [-0.13, 5.28, 40.71], [-9.56, 6.67, 40.87], [-9.56, 3.9, 40.87], [-9.56, 2.49, 38.95], [-0.13, 3.86, 38.94], [-0.13, 6.7, 38.94], [-0.13, 5.28, 37.08], [-9.56, 6.68, 37.08], [-9.56, 3.88, 37.08], [-9.57, 2.48, 35.21], [-0.13, 3.88, 35.22], [-0.13, 6.67, 35.22], [-0.12, 5.26, 33.37], [-9.54, 6.78, 33.36], [-9.54, 3.85, 33.31], [-9.58, 2.51, 31.36], [-0.21, 3.71, 31.6], [-0.06, 6.83, 31.64]], "relaxed_positions_A": [[-4.59, 0.61, 7.66], [-0.71, 9.99, 7.76], [-3.46, 6.41, 9.51], [-5.3, 2.24, 9.32], [-2.75, 10.94, 9.16], [-5.19, 8.26, 9.23], [-4.13, 9.77, 10.79], [-1.33, 7.1, 10.5], [-1.53, 1.42, 10.52], [-4.26, 4.22, 10.44], [-5.7, 0.06, 11.96], [-2.75, 8.33, 12.05], [-5.72, 5.57, 11.92], [-2.85, 2.84, 11.96], [-1.41, 4.19, 13.39], [-4.24, 1.4, 13.39], [-4.24, 6.98, 13.39], [-1.41, 9.77, 13.39], [-2.83, 5.58, 14.8], [0.0, 2.79, 14.8], [-2.83, 0.0, 14.8], [-5.66, 8.37, 14.8], [-4.24, 9.77, 16.21], [-1.41, 6.98, 16.22], [-1.42, 1.4, 16.22], [-4.24, 4.19, 16.22], [-5.66, 0.0, 17.63], [-2.83, 8.37, 17.63], [0.0, 5.58, 17.63], [-2.83, 2.79, 17.63], [-1.41, 4.19, 19.04], [-4.24, 1.4, 19.05], [-4.24, 6.98, 19.05], [-1.41, 9.77, 19.05], [-2.83, 5.58, 20.46], [-5.66, 2.79, 20.46], [-2.83, 0.0, 20.46], [-5.66, 8.37, 20.46], [-4.24, 9.77, 21.87], [-1.41, 6.98, 21.87], [-1.42, 1.4, 21.87], [-4.24, 4.19, 21.88], [-5.66, 0.0, 23.29], [-2.83, 8.37, 23.29], [-5.66, 5.58, 23.29], [-2.83, 2.79, 23.29], [-1.39, 4.17, 24.69], [-4.24, 1.37, 24.7], [-4.27, 7.03, 24.72], [-1.43, 9.81, 24.69], [-2.79, 5.65, 26.03], [-5.75, 2.7, 26.12], [-2.81, 11.18, 26.15], [-5.61, 8.45, 26.23], [-4.21, 9.95, 27.71], [-1.46, 7.16, 27.45], [-1.39, 1.34, 27.6], [-4.17, 4.11, 27.29], [-5.38, 0.61, 29.27], [-2.66, 8.55, 29.14], [-5.68, 5.45, 28.58], [-3.19, 2.44, 28.93], [-1.7, 4.4, 29.87], [-4.63, 7.15, 29.86], [-10.25, 0.61, 7.66], [-6.37, 9.99, 7.76], [-9.12, 6.41, 9.51], [-10.96, 2.24, 9.32], [-8.41, 10.94, 9.16], [-10.84, 8.26, 9.23], [-9.78, 9.77, 10.79], [-6.99, 7.1, 10.5], [-7.19, 1.42, 10.52], [-9.92, 4.22, 10.44], [-0.05, 0.06, 11.96], [-8.41, 8.33, 12.05], [-0.06, 5.57, 11.92], [-8.5, 2.84, 11.96], [-7.07, 4.19, 13.39], [-9.89, 1.4, 13.39], [-9.9, 6.98, 13.39], [-7.07, 9.77, 13.39], [-8.48, 5.58, 14.8], [-5.66, 2.79, 14.8], [-8.48, 0.0, 14.8], [0.0, 8.37, 14.8], [-9.9, 9.77, 16.21], [-7.07, 6.98, 16.22], [-7.07, 1.4, 16.22], [-9.9, 4.19, 16.22], [0.0, 0.0, 17.63], [-8.48, 8.37, 17.63], [-5.66, 5.58, 17.63], [-8.48, 2.79, 17.63], [-7.07, 4.19, 19.04], [-9.89, 1.4, 19.05], [-9.9, 6.98, 19.05], [-7.07, 9.77, 19.05], [-8.48, 5.58, 20.46], [-11.31, 2.79, 20.46], [-8.48, 0.0, 20.46], [0.0, 8.37, 20.46], [-9.9, 9.77, 21.87], [-7.07, 6.98, 21.87], [-7.07, 1.4, 21.87], [-9.9, 4.19, 21.88], [0.0, 0.0, 23.29], [-8.48, 8.37, 23.29], [0.0, 5.58, 23.29], [-8.48, 2.79, 23.29], [-7.07, 4.18, 24.7], [-9.83, 1.31, 24.68], [-9.93, 7.02, 24.69], [-7.03, 9.74, 24.72], [-8.48, 5.65, 26.04], [-0.03, 2.64, 26.03], [-8.44, 11.09, 26.15], [-11.3, 8.47, 26.09], [-9.92, 9.81, 27.64], [-7.17, 7.07, 27.52], [-7.17, 1.32, 27.65], [-9.84, 4.03, 27.27], [-0.18, 11.03, 29.19], [-8.44, 8.51, 29.13], [-0.02, 5.5, 28.42], [-8.84, 2.58, 29.01], [-6.79, 3.7, 29.83], [-9.66, 6.35, 30.0], [-2.01, 8.08, 42.62], [-3.89, 9.57, 42.74], [-3.89, 0.99, 42.74], [-3.89, 10.86, 40.71], [-2.01, 1.08, 40.87], [-2.01, 9.48, 40.87], [-2.01, 8.07, 38.95], [-3.9, 9.45, 38.94], [-3.9, 1.12, 38.94], [-3.9, 10.86, 37.09], [-2.01, 1.09, 37.09], [-2.01, 9.47, 37.09], [-1.99, 8.07, 35.24], [-3.89, 9.43, 35.24], [-3.9, 1.13, 35.25], [-3.9, 10.87, 33.48], [-2.02, 1.02, 33.38], [-2.01, 9.48, 33.33], [-1.93, 8.1, 31.54], [-3.82, 9.55, 31.48], [-3.93, 0.86, 31.37], [-2.01, 2.49, 42.62], [-3.89, 3.99, 42.74], [-3.89, 6.58, 42.74], [-3.89, 5.28, 40.71], [-2.01, 6.66, 40.87], [-2.01, 3.9, 40.87], [-2.01, 2.49, 38.95], [-3.9, 3.86, 38.94], [-3.9, 6.7, 38.94], [-3.9, 5.28, 37.09], [-2.01, 6.68, 37.09], [-2.01, 3.88, 37.09], [-1.99, 2.49, 35.24], [-3.9, 3.87, 35.21], [-3.88, 6.68, 35.2], [-3.85, 5.26, 33.37], [-2.01, 6.69, 33.35], [-2.02, 3.82, 33.35], [-2.12, 2.31, 31.59], [-4.0, 3.68, 31.6], [-3.17, 5.96, 31.18], [-5.78, 8.08, 42.62], [-7.66, 9.57, 42.74], [-7.66, 0.99, 42.74], [-7.66, 10.86, 40.71], [-5.78, 1.08, 40.87], [-5.78, 9.48, 40.87], [-5.78, 8.07, 38.95], [-7.67, 9.45, 38.94], [-7.67, 1.12, 38.94], [-7.67, 10.86, 37.09], [-5.78, 1.09, 37.09], [-5.78, 9.47, 37.09], [-5.78, 8.06, 35.26], [-7.67, 9.45, 35.23], [-7.68, 1.12, 35.24], [-7.69, 10.87, 33.46], [-5.8, 1.07, 33.34], [-5.78, 9.51, 33.38], [-5.77, 8.27, 31.55], [-7.6, 9.73, 31.31], [-7.7, 0.99, 31.47], [-5.78, 2.49, 42.62], [-7.66, 3.99, 42.74], [-7.66, 6.58, 42.74], [-7.66, 5.28, 40.71], [-5.78, 6.66, 40.87], [-5.78, 3.9, 40.87], [-5.78, 2.49, 38.95], [-7.67, 3.86, 38.94], [-7.67, 6.7, 38.94], [-7.67, 5.28, 37.09], [-5.78, 6.68, 37.09], [-5.78, 3.88, 37.09], [-5.79, 2.5, 35.24], [-7.68, 3.88, 35.21], [-7.66, 6.69, 35.22], [-7.71, 5.29, 33.4], [-5.7, 6.71, 33.33], [-5.84, 3.85, 33.29], [-5.81, 2.3, 31.46], [-8.33, 4.68, 31.22], [-7.52, 6.91, 31.68], [-9.55, 8.08, 42.62], [-0.12, 9.57, 42.74], [-0.12, 0.99, 42.74], [-0.12, 10.86, 40.71], [-9.55, 1.08, 40.87], [-9.55, 9.48, 40.87], [-9.55, 8.07, 38.95], [-0.13, 9.45, 38.94], [-0.13, 1.12, 38.94], [-0.13, 10.86, 37.09], [-9.55, 1.09, 37.09], [-9.55, 9.47, 37.09], [-9.57, 8.08, 35.24], [-0.12, 9.49, 35.19], [-0.12, 1.08, 35.2], [-0.11, 10.88, 33.33], [-9.54, 1.12, 33.26], [-9.54, 9.53, 33.35], [-9.44, 8.26, 31.52], [-0.11, 9.52, 31.33], [-0.18, 1.06, 31.38], [-9.55, 2.49, 42.62], [-0.12, 3.99, 42.74], [-0.12, 6.58, 42.74], [-0.12, 5.28, 40.71], [-9.55, 6.66, 40.87], [-9.55, 3.9, 40.87], [-9.55, 2.49, 38.95], [-0.13, 3.86, 38.94], [-0.13, 6.7, 38.94], [-0.13, 5.28, 37.09], [-9.55, 6.68, 37.09], [-9.55, 3.88, 37.09], [-9.57, 2.48, 35.21], [-0.12, 3.9, 35.21], [-0.12, 6.66, 35.22], [-0.11, 5.28, 33.33], [-9.54, 6.78, 33.36], [-9.53, 3.84, 33.31], [-9.59, 2.48, 31.38], [-0.21, 3.69, 31.59], [-0.06, 6.86, 31.61]], "largest_force_eV_per_A": 0.02}, "notes_on_the_results": {"known_limit": "An outer plane is only partly filled on ZnGeAs₂(100) (which keeps As₂ of a plane of As₄). Such a face's bare levels may be far from a real surface's, and so may the line-up where the crystals hardly bond. Against measurements of liquid metals on crystals with a gap, this method's works of separation did worse than predicting no change. They are those of ideal, clean faces, and can be many times the measured ones, above all on diamond, SiC and nitrides. Where a line on other endings gives only their values, their warnings weren't printed. Such an ending may have a field, charge in its bands, next to no gap or rearranged atoms, as about half of those in a test of junctions did. Our DFT code often warns that a k-mesh, which is shifted off Γ, lacks the crystal's symmetry. For 107 bulk crystals with that warning, the HSE06 gaps were within 0.1 eV of VASP's. Its effect on the slabs is untested. "}, "run_times": ["structure search with the learned potential PET-MAD and D3 (254 atoms): 710 s on 16 vCPUs (AMD EPYC).", "r²SCAN+rVV10 potentials and edges of a bulk crystal in our DFT code (8 atoms): 7 s on 16 vCPUs (Intel Xeon).", "HSE06 band edges of a bulk crystal in our DFT code (8 atoms): 28 s on 16 vCPUs (Intel Xeon).", "r²SCAN+rVV10 relaxation of a slab in our DFT code, 5 runs (126 to 254 atoms): 95 to 1,249 s each on 16 vCPUs (AMD EPYC, Intel Xeon).", "r²SCAN+rVV10 single point of a slab in our DFT code, 3 runs (128 to 254 atoms): 151 to 871 s each on 60 vCPUs (AMD EPYC).", "r²SCAN+rVV10 single point of a slab in our DFT code, 2 runs (126 to 128 atoms): 155 to 407 s each on 16 vCPUs (AMD EPYC)."]}